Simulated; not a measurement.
{"reaction": "Mo(CH2CHCH2)Cp(CO) + H2O → MoH(CH2CHCH2)Cp(OH)(CO)", "what": "Oxidative addition in the gas: the metal inserts into the O–H bond of H2O.", "abbreviations": {"Cp": "cyclopentadienyl, C5H5", "CH2CHCH2": "allyl"}, "about": "One reaction of two uncharged molecules in the gas. The first is a precursor for atomic layer or chemical vapour deposition, a fragment of one or the product of its earlier exchanges, and the other a co-reactant, etchant, by-product or radical that it may meet. Such reactions run where doses overlap, and are only analogues of those on a surface. The reaction was listed by rule, so the same pair may react faster in another way, and its molecules may never have been made. Each is taken as a monomer, though some, such as BH3 and many of Al's, dimerise. Formulas show which atoms are joined, and no multiple bonds.", "method": {"program": "PySCF 2.15.1, in Gaussian basis sets with density fitting. Elements beyond Kr have scalar-relativistic core potentials, and lighter ones no relativity.", "search": "The learned potential OrbMol-v2 searched each molecule's shapes, conformers and spins. It sought the path from random guesses with the bonds half made, and by drawing the free molecules together, and followed each saddle down on both sides. Isomers of one complex are taken to interconvert freely.", "structures": "The lowest few forms of each molecule and the lowest path's saddles were relaxed in ωB97X-D3(BJ), in def2-TZVP with def2-SVP on C and H. So were that path's intermediates, and the reactants' complex and the deepest one where the potential binds them by over 34 kJ/mol, in one whole spin. That functional also gave the harmonic vibrations (by finite differences), the dipoles, the Mayer bond orders and the Hirshfeld charges, whose free atoms are spherical, spin-restricted Hartree–Fock ones.", "energies": "Single points on those structures in def2-TZVPD, with no counterpoise correction. ωB97M-V is the main method, and each molecule has the spin that is lowest in it. Open shells are unrestricted, and so is a singlet saddle, pair's complex or molecule with a partly filled d shell, where ωB97X-D3(BJ) finds that lower. Those states were tested for stability only in that functional, from which the others start. The d⁰ molecules of Cr, Ru and Os were tested too, unless a doubt says otherwise, but are taken as open shells only where all four functionals prefer that by 8 kJ/mol or more, since exact exchange favours it. Other singlet molecules are restricted and untested. r²SCAN has no exact exchange, and usually puts barriers too low. Spin–orbit coupling is left out, but for the levels of free O, OH and halogen atoms, which are from separate first-order PBE0 runs in our DFT code.", "thermal_terms": "Ideal gases at 1 bar, of rigid rotors with unscaled harmonic vibrations, each in one conformer. The entropy of modes under about 100 cm⁻¹ is damped by Grimme's formula. All the methods share these terms.", "rates": "Transition-state theory from the free reactants over each saddle, with Eckart's tunnelling. That is in series with their meeting, as hard spheres 5 Å across, and with the products' parting, by detailed balance with such a meeting (or for a single product, with its falling apart at kT/h). They're forward rates, in the limit of high pressure, with any complex in a steady state. An error of 10 kJ/mol changes one eightfold at 300 °C. The shared entropies' error can be tenfold too, and isn't in the spread."}, "known_errors": ["Against measurements on small molecules, ωB97M-V missed three of our five marks. Its reaction enthalpies are off by 7 kJ/mol on average (8%) in 27 cases with no transition metal, which passed, and by 20 (24%) in 14 with one, which missed. Its 16 rates of abstraction are off threefold on average, which passed. Its 12 other rates are off twentyfold, and their changes between like cases by 106%, which missed. The worst are its only two of transition metals: Ti(NMe2)4 with NH3 is ten million times too slow, for no known reason, and Fe(CO)4 with H2, which changes spin, 20,000 times too fast. Its 20 activation energies are off by 7 kJ/mol (42%), which missed. In that order CCSD(T), which lacks that Ti case, is off by 6%, 16%, elevenfold, eightfold and 21%. Four more cases have no calculated rate. Nearly all the rates are of silanes and germanes, and none is of Mo, W, Ru, Rh or Ir, nor of an exchange between centres, a silylation, an addition to an oxo or a transfer of O.", "In 47 random cases with a rate, most of them small, a separate search from other random starts gave one over ten times higher in 1 (2%), by 300,000 times, and over ten times lower in 2.", "DFT refines only the potential's lowest saddle for a stage, unless that fails. "], "molecules": {"Mo(CH2CHCH2)Cp(CO)": {"spin": "singlet", "other_spins_over_it_kJ_mol": {"triplet": {"ωB97M-V": 10.3, "PW6B95-D3(BJ)": 19.9, "PBE0-D3(BJ)": 11.0, "r²SCAN-D4": 9.8}}, "charges_e": ["Mo +0.43"], "dipole_D": 2.47, "symmetry_number": 1}, "H2O": {"spin": "singlet", "reacting_bonds": ["O–H 0.96 Å, order 1.00"], "dipole_D": 2.05, "symmetry_number": 2}, "MoH(CH2CHCH2)Cp(OH)(CO)": {"spin": "singlet", "reacting_bonds": ["Mo–O 2.06 Å, order 0.84", "Mo–H 1.69 Å, order 0.89"], "charges_e": ["Mo +0.47"], "dipole_D": 2.83, "symmetry_number": 1}}, "the_parted_bond_in_the_product": "O–H 2.43 Å, order 0.00", "reaction_enthalpy_at_298_K_kJ_mol": {"ωB97M-V": -38.3, "PW6B95-D3(BJ)": -37.6, "PBE0-D3(BJ)": -35.3, "r²SCAN-D4": -56.5, "range": "21.2 kJ/mol, 51% of their mean size", "signs": "agree"}, "of_which_zero_point_kJ_mol": 8.3, "reaction_entropy_at_298_K_J_mol_K": -166.3, "ωB97M-V_reaction_free_energy_at_1_bar_kJ_mol": {"100 °C": 23.7, "200 °C": 40.0, "300 °C": 56.1, "400 °C": 72.0}, "paths": [{"whole_spin": "singlet", "tries": 312, "path": "The lowest found. A lower one may exist.", "stages": [{"saddle_between": "the reactants' complex and the product, by descents on the potential, whose saddle is like this one", "imaginary_mode_cm-1": "1293i", "enthalpy_over_the_free_reactants_at_298_K_kJ_mol": {"ωB97M-V": 35.1, "PW6B95-D3(BJ)": 29.9, "PBE0-D3(BJ)": 18.9, "r²SCAN-D4": 0.1, "range": "35.0 kJ/mol, 167% of their mean size", "signs": "too near zero to tell"}, "of_which_zero_point_kJ_mol": 0.0, "entropy_at_298_K_J_mol_K": -161.7, "parting": ["O–H 1.43 Å, order 0.28"], "forming": ["Mo–O 2.15 Å, order 0.64", "Mo–H 1.74 Å, order 0.43"], "other_bonds_between_the_two": ["C–H 1.64 Å, order 0.23"], "charge_on_the_first_reactants_atoms_e": 0.15, "structure_Å": "Mo 0.00 0.00 0.00; C 1.36 -0.91 -1.57; H 1.27 -0.37 -2.51; H 1.38 -2.00 -1.66; C 2.11 -0.33 -0.51; H 2.61 -0.98 0.22; C 2.01 1.06 -0.25; H 1.96 1.76 -1.09; H 2.48 1.45 0.66; C -0.25 0.35 2.25; H -0.01 1.32 2.69; C -1.52 -0.05 1.73; H -2.43 0.55 1.70; C -1.39 -1.40 1.30; H -2.17 -1.97 0.79; C -0.07 -1.83 1.53; H 0.34 -2.82 1.29; C 0.64 -0.75 2.12; H 1.69 -0.76 2.44; C -0.45 1.83 -0.35; O -0.72 2.95 -0.48; O -1.52 -0.42 -1.47; H -1.19 -1.09 -2.07; H -0.58 0.67 -1.50"}], "lowest_complexes_found": [{"what": "the reactants' complex", "enthalpy_over_the_free_reactants_at_298_K_kJ_mol": {"ωB97M-V": -74.1, "PW6B95-D3(BJ)": -72.7, "PBE0-D3(BJ)": -73.3, "r²SCAN-D4": -79.6, "range": "6.9 kJ/mol, 9% of their mean size", "signs": "agree"}, "entropy_at_298_K_J_mol_K": -146.5, "parting": ["O–H 0.97 Å, order 0.95"], "forming": ["Mo–O 2.30 Å, order 0.33", "Mo–H 2.75 Å, order 0.03"], "charge_on_the_first_reactants_atoms_e": -0.19}]}], "rates": {"°C": [100, 200, 300, 400], "log10_rate_constant_cm3_per_molecule_and_s": {"ωB97M-V": [-19.2, -18.2, -17.5, -16.9], "PW6B95-D3(BJ)": [-18.5, -17.6, -17.0, -16.5], "PBE0-D3(BJ)": [-17.0, -16.4, -16.0, -15.6], "r²SCAN-D4": [-14.6, -14.5, -14.3, -14.2], "range": [4.6, 3.7, 3.2, 2.7]}, "ωB97M-V_log10_chance_per_collision": [-10.0, -9.0, -8.3, -7.7], "ωB97M-V_limited_at_300_°C_by": "a saddle", "ωB97M-V_tunnelling_factor_at_the_highest_saddle": [3.3, 2.0, 1.6, 1.4]}, "doubts": ["A single product has to lose its energy in collisions, so at a reactor's low pressure the rate can be far lower, or the product may fall apart in another way.", "Some of these results are doubtful; see the notes after them."], "notes_on_the_results": {"doubts": ["On the potential the singlet saddle's descent towards the products stops in a strained form, about 34 kJ/mol over them. The way between the two wasn't sought, so the barrier may be higher."]}, "run_times": ["search over shapes, conformers and spins, with the learned potential OrbMol-v2, 3 runs (3 to 24 atoms): 13 to 292 s each on 4 vCPUs (AMD EPYC, Intel Xeon).", "ωB97X-D3(BJ) relaxations and vibrations, and single points in four functionals, in PySCF, 2 runs (21 to 24 atoms): 5,896 to 9,380 s each on 8 vCPUs (AMD EPYC).", "ωB97X-D3(BJ) relaxations and vibrations, and single points in four functionals, in PySCF (3 atoms): 18 s on 4 vCPUs (AMD EPYC).", "search for a reaction's path, with the learned potential OrbMol-v2, 3 runs (24 atoms): 1,095 to 1,327 s each on 16 vCPUs (AMD EPYC).", "ωB97X-D3(BJ) saddle search and vibrations, and single points in four functionals, in PySCF (24 atoms): 2,989 s on 8 vCPUs (AMD EPYC).", "ωB97X-D3(BJ) relaxation of a complex, its vibrations, and single points in four functionals, in PySCF (24 atoms): 3,878 s on 8 vCPUs (AMD EPYC)."]}